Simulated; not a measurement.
{"material": "Pm-3m YAg(111) on R-3m SmSI(0001)", "family": "metals on semiconductors and insulators", "design": {"substrate": "SmSI", "film": "YAg", "fit": 1}, "method": "One abrupt interface between two stoichiometric slabs in vacuum, at 0 K, with the film strained to the substrate. Indices are on the axes of each space group's standard setting. Each crystal was relaxed beforehand in r²SCAN+rVV10 in VASP. The learned potential PET-MAD ranked its faces and endings, and with D3 chose the arrangement, and but for magnetic metals and some other magnets set the film's thinning and inner displacements and each slab's far face, which DFT holds as they are. r²SCAN+rVV10 in our DFT code (PAW, 480 eV, dipole correction) relaxed up to 6 Å on each side of the interface, and the same atoms of each slab alone, for up to three pairs of endings. The values are those of the pair with the highest work of separation less the cost of its two cuts, which is the potential's less what the bare slabs gain in DFT. Band edges are those of the unstrained bulk crystals in HSE06, plus any spin–orbit shift from r²SCAN in VASP, lined up by the atoms' potentials in each slab's middle, and followed to the interface along any field there.", "check_against_measurements": {"summary": "The barriers were compared with published measurements on 249 pairs, whatever face was measured and with a pair's two barriers related by its measured gap, and were 0.45 eV off for electrons and 0.53 for holes (root mean square), with the largest misses on wide gaps. Their differences between two substrates under one metal beat predicting none, though for electrons only narrowly without the gaps of over 5 eV, but those between two metals on one substrate didn't: they were 0.44 eV off against 0.38, though 70% of those measured at 0.2 eV or more had the right sign. The works were compared with those of 62 pairs, mostly from liquid drops on ceramics or glass and then raised by 28% (the median by which the solid metals' calculated surface energies exceed their liquids' measured surface tensions), and were 0.76 J/m² too high on average, most of all on nitrides, SiC and diamond, and their differences were worse than predicting none (1.04 against 0.54 J/m²). The dipole is unchecked. Where two metals' barriers were calculated to differ by 0.65 eV or more, the measured difference was typically a third of that, so a ranking of metals is the calculation's, and may not hold in real contacts. The 25 electron barriers that were calculated at 0.6 eV or less, with 1.5 eV or more for holes, were 0.5 eV too low on average. About a fifth of the library was added after this comparison: most of its magnets, ordered alloys and semimetals, every crystal of over 24 atoms, and those with Pr, Nd or a noble gas. Eleven electron barriers with those metals, seven of them Cr's, were then 0.77 eV off, or 0.43 without Cr on BN, which was 2.2 eV too low. Three more were stopped unfinished.", "properties": {"electron barrier": {"bar": "missed, with an error in a change of substrate of 0.63 eV, against a bar of 0.40 and 1.31 for predicting no change", "least_change_taken_as_resolved": "0.65 eV"}, "hole barrier": {"bar": "missed, with an error in a change of substrate of 0.80 eV, against a bar of 0.40 and 1.71 for predicting no change", "least_change_taken_as_resolved": "0.8 eV"}}, "failed": {"a barrier's change between two metals on one substrate": "an error of 0.44 eV, against a bar of 0.40 and 0.38 for predicting no change", "work of separation": "an error in a change of 1.04 J/m², against a bar of 0.45 and 0.54 for predicting no change"}}, "known_limit": "Against measurements of liquid metals on crystals with a gap, this method's works of separation did worse than predicting no change. They are those of ideal, clean faces, and can be many times the measured ones, above all on diamond, SiC and nitrides. Where our DFT code holds a lanthanide's 4f shell in the core, it uses pslibrary's PAW files with an added f projector. That projector was set by agreement with VASP, so a repeat in VASP isn't wholly independent.", "warnings": ["The 4f electrons of Sm are held in the core, as for a trivalent atom, by pslibrary's PAW files with an added f projector that was set by agreement with VASP.", "Nothing tests how far the two crystals would react in time, or whether this interface could be grown. Other faces, endings or oxygen contents can give very different values."], "caution": "Some of these results are doubtful; see the notes after them.", "substrate": {"formula": "SmSI", "space_group": "R-3m", "lattice_lengths_A": [4.557, 4.557, 32.732], "face": "(0001)", "cells_in_the_ending": 1, "outer_planes_before_relaxing": "I, Sm at 2.0 Å, S at 2.8 Å", "on_the_relaxed_bare_face": "each element's outermost atom lies at a depth of 0.0 Å for I, 2.0 Å for Sm and 2.8 Å for S", "hse06_gap_eV": 3.18, "r2scan_rvv10_gap_without_spin_orbit_coupling_eV": 2.68, "spin_orbit_coupling_included": true, "bare_ionisation_energy_eV": 6.58, "bare_electron_affinity_eV": 3.41}, "film": {"formula": "YAg", "space_group": "Pm-3m", "lattice_lengths_A": [3.61, 3.61, 3.61], "face": "(111)", "cells_in_the_ending": 1, "outer_planes_before_relaxing": "Y, Ag at 1.0 Å, Y at 2.1 Å", "on_the_relaxed_bare_face": "each element's outermost atom lies at a depth of 0.0 Å for Y and 0.9 Å for Ag", "note": "The lattice lengths are the unstrained crystal's, and the bare levels the strained film's.", "bare_work_function_eV": 2.76}, "fit": "3 cells of YAg(111) on 4 of SmSI(0001), with [11-2] along [1-210], in 71.9 Å² and 84 atoms; the film is strained by +3.1% and +3.1% in the plane and −2.1% along its normal", "values": {"electron_barrier_eV": 0.33, "hole_barrier_eV": 2.85, "work_of_separation_J_per_m2": 0.47, "shortest_distance_across_A": 3.12, "interface_dipole_eV": -0.98}, "standard_errors": {"electron_barrier_eV": 0.2, "hole_barrier_eV": 0.2, "interface_dipole_eV": 0.2}, "definitions": {"electron_barrier_eV": "The substrate's conduction edge less the Fermi level.", "hole_barrier_eV": "The Fermi level less the substrate's valence edge.", "work_of_separation_J_per_m2": "The energy to part the interface into two relaxed slabs, with the film still strained.", "shortest_distance_across_A": "The shortest distance between an atom of the substrate and one of the film.", "interface_dipole_eV": "How far joining raises the film's levels against the substrate's, from where a common vacuum level puts them.", "standard_errors": "Rough allowances for tied endings, a field in a slab, charge in r²SCAN's bands or a semimetal's gap on the k-mesh. They aren't statistical, and leave out the method's own error."}, "search": ["the learned potential PET-MAD, with D3's dispersion, relaxed 32 placings of 2 pairs of endings, and has a work of separation of 0.58 J/m² for this one", "SmSI ends, before relaxing and in one cell of its face, in I, Sm at 2.0 Å, S at 2.8 Å", "YAg ends, before relaxing and in one cell of its face, in Y, Ag at 1.0 Å, Y at 2.1 Å", "the potential has no spin, and was given Y in place of Sm"], "other_endings": ["in the same DFT with YAg ending in Ag, Y at 1.0 Å, Ag at 2.1 Å, which ranks 0.03 J/m² behind: electron barrier 0.34 eV, hole barrier 2.84 eV, dipole −0.39 eV and work of separation 0.42 J/m², with a bare work function of 3.35 eV for YAg and Ag–I nearest across (its joined cell's furthest atom, of Ag, moved 0.50 Å; less sure, for charge in r²SCAN's own bands)"], "bonding": "shortest distance across 3.12 Å (Y–I, the film's atom first); contacts within 1.17 times their covalent radii and 0.7 Å of both atoms' shortest: Y–I 5.6 per nm² at 3.12–3.43 Å", "structure": {"cell_A": [[9.113, 0.0, 0.0], [-4.557, 7.892, 0.0], [0.0, 0.0, 46.08]], "symbols": "I Sm S S Sm I I Sm S S Sm I I Sm S S Sm I I Sm S S Sm I I Sm S S Sm I I Sm S S Sm I I Sm S S Sm I I Sm S S Sm I Ag Y Ag Y Ag Y Ag Y Ag Y Ag Y Ag Y Ag Y Ag Y Ag Y Ag Y Ag Y Ag Y Ag Y Ag Y Ag Y Ag Y Ag Y", "substrate_atoms": 48, "positions_from_the_learned_potential_A": [[2.28, 3.95, 7.11], [-0.0, 2.63, 9.05], [2.28, 1.32, 9.77], [-0.0, 2.63, 11.78], [2.28, 1.32, 12.54], [0.0, 0.0, 14.54], [-0.0, 2.63, 17.86], [2.28, 1.32, 19.86], [0.0, 0.0, 20.62], [2.3, 1.3, 22.72], [2.27, 3.94, 23.28], [0.02, 2.63, 25.33], [4.56, 0.0, 7.11], [-2.28, 6.58, 9.05], [0.0, 5.26, 9.77], [-2.28, 6.58, 11.78], [-0.0, 5.26, 12.54], [-2.28, 3.95, 14.54], [-2.28, 6.58, 17.86], [-0.0, 5.26, 19.86], [-2.28, 3.95, 20.62], [-0.01, 5.26, 22.7], [0.02, 7.88, 23.28], [-2.34, 6.51, 25.42], [-2.28, 3.95, 7.11], [4.56, 2.63, 9.05], [6.84, 1.32, 9.77], [4.56, 2.63, 11.78], [6.84, 1.32, 12.54], [4.56, 0.0, 14.54], [4.56, 2.63, 17.86], [6.84, 1.32, 19.86], [4.56, 0.0, 20.62], [6.84, 1.33, 22.7], [6.8, 3.97, 23.28], [4.58, 2.72, 25.44], [-0.0, 0.0, 7.11], [2.28, 6.58, 9.05], [4.56, 5.26, 9.77], [2.28, 6.58, 11.78], [4.56, 5.26, 12.54], [2.28, 3.95, 14.54], [2.28, 6.58, 17.86], [4.56, 5.26, 19.86], [2.28, 3.95, 20.62], [4.53, 5.28, 22.68], [0.01, 0.01, 23.28], [2.27, 6.59, 25.33], [4.16, 7.28, 38.97], [7.2, 2.02, 38.24], [1.12, 2.02, 37.3], [4.16, 7.28, 36.16], [7.19, 2.02, 35.26], [1.12, 2.02, 34.2], [4.16, 7.28, 33.18], [7.2, 2.02, 32.17], [1.11, 2.03, 31.13], [4.18, 7.27, 30.13], [7.18, 2.04, 29.19], [1.09, 2.06, 28.22], [4.16, 2.02, 38.97], [2.64, 4.65, 38.24], [5.68, 4.65, 37.3], [4.16, 2.02, 36.16], [2.64, 4.65, 35.26], [5.68, 4.65, 34.2], [4.16, 2.02, 33.18], [2.64, 4.65, 32.17], [5.67, 4.66, 31.0], [4.16, 2.02, 30.16], [2.65, 4.66, 29.19], [5.66, 4.61, 28.03], [-0.4, 4.65, 38.97], [-1.92, 7.28, 38.24], [1.12, 7.28, 37.3], [-0.4, 4.65, 36.16], [-1.92, 7.28, 35.26], [1.12, 7.28, 34.2], [-0.4, 4.65, 33.18], [-1.92, 7.28, 32.17], [1.14, 7.29, 31.11], [-0.42, 4.66, 30.14], [-1.91, 7.31, 29.2], [1.15, 7.29, 28.19]], "relaxed_positions_A": [[2.28, 3.95, 7.11], [-0.0, 2.63, 9.05], [2.28, 1.32, 9.77], [0.0, 2.63, 11.78], [2.28, 1.32, 12.54], [0.0, 0.0, 14.54], [0.0, 2.63, 17.86], [2.28, 1.32, 19.86], [0.0, 0.0, 20.62], [2.32, 1.3, 22.76], [2.28, 3.94, 23.36], [0.01, 2.63, 25.46], [4.56, 0.0, 7.11], [-2.28, 6.58, 9.05], [0.0, 5.26, 9.77], [-2.28, 6.58, 11.78], [0.0, 5.26, 12.54], [-2.28, 3.95, 14.54], [-2.28, 6.58, 17.86], [0.0, 5.26, 19.86], [-2.28, 3.95, 20.62], [0.0, 5.25, 22.73], [0.02, 7.88, 23.35], [-2.34, 6.51, 25.55], [-2.28, 3.95, 7.11], [4.56, 2.63, 9.05], [6.84, 1.32, 9.77], [4.56, 2.63, 11.78], [6.84, 1.32, 12.54], [4.56, 0.0, 14.54], [4.56, 2.63, 17.86], [6.84, 1.32, 19.86], [4.56, 0.0, 20.62], [6.85, 1.32, 22.74], [6.8, 3.97, 23.36], [4.6, 2.73, 25.57], [-0.0, 0.0, 7.11], [2.28, 6.58, 9.05], [4.56, 5.26, 9.77], [2.28, 6.58, 11.78], [4.56, 5.26, 12.54], [2.28, 3.95, 14.54], [2.28, 6.58, 17.86], [4.56, 5.26, 19.86], [2.28, 3.95, 20.62], [4.54, 5.27, 22.72], [0.01, 0.01, 23.36], [2.27, 6.59, 25.47], [4.15, 7.28, 39.07], [7.19, 2.02, 38.35], [1.12, 2.02, 37.4], [4.15, 7.28, 36.26], [7.19, 2.02, 35.36], [1.11, 2.02, 34.3], [4.15, 7.28, 33.28], [7.19, 2.02, 32.26], [1.1, 2.04, 31.28], [4.16, 7.27, 30.25], [7.17, 2.03, 29.27], [1.07, 2.07, 28.34], [4.15, 2.02, 39.07], [2.63, 4.65, 38.35], [5.67, 4.65, 37.4], [4.15, 2.02, 36.26], [2.63, 4.65, 35.36], [5.67, 4.65, 34.3], [4.15, 2.02, 33.28], [2.63, 4.65, 32.26], [5.67, 4.65, 31.19], [4.15, 2.02, 30.25], [2.65, 4.64, 29.27], [5.68, 4.65, 28.2], [-0.4, 4.65, 39.07], [-1.92, 7.28, 38.35], [1.12, 7.28, 37.4], [-0.41, 4.65, 36.26], [-1.93, 7.28, 35.36], [1.11, 7.28, 34.3], [-0.4, 4.65, 33.28], [-1.92, 7.28, 32.25], [1.14, 7.28, 31.27], [-0.42, 4.65, 30.26], [-1.91, 7.29, 29.25], [1.17, 7.27, 28.32]], "largest_force_eV_per_A": 0.026}, "notes_on_the_results": {"warnings": ["The Fermi level has reached r²SCAN's own conduction band, whose carriers hold it back, so the barriers are less sure. The edges are read just behind the relaxed atoms."]}, "run_times": ["structure search with the learned potential PET-MAD and D3 (84 atoms): 117 s on 16 vCPUs (Intel Xeon).", "r²SCAN+rVV10 potentials and edges of a bulk crystal in our DFT code (6 atoms): 8 s on 16 vCPUs (AMD EPYC).", "HSE06 band edges of a bulk crystal in our DFT code (6 atoms): 45 s on 16 vCPUs (AMD EPYC).", "r²SCAN+rVV10 relaxation of a slab in our DFT code, 5 runs (36 to 84 atoms): 43 to 285 s each on 16 vCPUs (AMD EPYC, Intel Xeon).", "r²SCAN+rVV10 single point of a slab in our DFT code, 5 runs (36 to 84 atoms): 33 to 229 s each on 16 vCPUs (AMD EPYC, Intel Xeon)."]}